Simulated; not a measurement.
{"formula": "Sn6TaOF15", "space_group": "Cc", "property": "orbital make-up of the electronic states", "method": {"name": "r²SCAN, with Löwdin's projections of the states", "program": "our DFT code", "known_error": "In our tests on 61 crystals, our DFT code and VASP agreed within 0.05 eV on a centre and 1 point on a share nine times in ten, but another choice of orbitals often changes a share by 10 to 60% of itself, and typically moves a centre by 0.1 eV, or by 0.3 for an early metal's d and 0.7 for a metal's p."}, "notes": ["Our DFT code projects the states on free atoms' orbitals, made orthogonal by Löwdin's method, and our own script averages over energy, so counts and shares are approximate.", "A shell's centre is the mean energy of the middle 80% of its filled states, over all its element's atoms, and its marks are the means around their 10% and 90% points. Its count includes its share of the bonds, so a formally empty shell has one too.", "What a shell has below the lowest energy that is counted, as in the 2s bands of N, O and F, is left out, so its count can be short.", "Energies are from the valence-band top, and states are counted down to −12 eV, or −17 for Sn 5s. A shell may have gaps between its marks, so its centre is a mean and needn't be a level. Weight in a distant band can pull a mark far out, and the centre too.", "The shares of the highest filled and the lowest empty state are means over any states that are degenerate with them. Those within 0.3 eV can differ, since a flatter band nearby can outweigh that state.", "The rest of the states lies in shells that aren't named, such as most elements' outer s, or in no orbital, as between the atoms. Most metals' empty p shells aren't projected on, so their neighbours' counts and shares take in part of that weight.", "These states are calculated without spin–orbit coupling, which would split Sn 5p and Ta 5d.", "The remaining notes are on the crystal's structure and ground state.", "In a wide-gap oxide of Ti, V, Nb, Ta, Mo or W, the gap in r²SCAN is typically 0 to 15% below the measured edge of absorption, by our tests."], "values": {"filled_shells": {"Sn 5s": {"electrons_per_atom": 1.7, "centre_eV": -3.03, "lower_mark_eV": -7.4, "upper_mark_eV": -0.3}, "Sn 5p": {"electrons_per_atom": 0.9, "centre_eV": -3.18, "lower_mark_eV": -5.7, "upper_mark_eV": -0.3}, "Ta 5d": {"electrons_per_atom": 2.1, "centre_eV": -5.38, "lower_mark_eV": -6.5, "upper_mark_eV": -2.5}, "O 2p": {"electrons_per_atom": 4.8, "centre_eV": -2.97, "lower_mark_eV": -5.5, "upper_mark_eV": -1.6}, "F 2p": {"electrons_per_atom": 5.6, "centre_eV": -4.18, "lower_mark_eV": -6.2, "upper_mark_eV": -2.8}}, "shares_within_0.3_eV_of_the_valence_band_top_percent": {"Sn 5s": 48, "F 2p": 27, "Sn 5p": 19, "O 2p": 4, "Ta 5d": 1, "the rest": 1}, "shares_within_0.3_eV_of_the_conduction_band_bottom_percent": {"Ta 5d": 66, "F 2p": 16, "Sn 5p": 12, "O 2p": 1, "the rest": 4}, "shares_of_the_highest_filled_state_percent": {"Sn 5s": 49, "F 2p": 25, "Sn 5p": 19, "O 2p": 5, "Ta 5d": 1, "the rest": 1}, "shares_of_the_lowest_empty_state_percent": {"Ta 5d": 70, "F 2p": 17, "Sn 5p": 8, "the rest": 4}}, "structure": {"cell": {"a": 18.861, "b": 8.009, "c": 10.88, "beta": 91.55}, "sites": [["Sn", "4a", 0, 0.0783, 0], ["Sn", "4a", 0.0602, 0.4172, 0.3469], ["Sn", "4a", 0.1297, 0.1861, 0.7277], ["Sn", "4a", 0.2817, 0.1798, 0.3982], ["Sn", "4a", 0.3563, 0.4077, 0.7776], ["Sn", "4a", 0.4143, 0.0757, 0.1255], ["Ta", "4a", 0.1992, 0.33, 0.0463], ["O", "4a", 0.1434, 0.3506, 0.9086], ["F", "4a", 0.0393, 0.3512, 0.7493], ["F", "4a", 0.0556, 0.1295, 0.5712], ["F", "4a", 0.0709, 0.0278, 0.8365], ["F", "4a", 0.149, 0.4971, 0.6338], ["F", "4a", 0.1433, 0.1655, 0.1283], ["F", "4a", 0.2629, 0.3235, 0.2031], ["F", "4a", 0.2591, 0.1565, -0.0154], ["F", "4a", 0.2689, 0.5054, 0.4999], ["F", "4a", 0.3402, 0.0226, 0.2904], ["F", "4a", 0.3567, 0.1315, 0.5491], ["F", "4a", 0.3672, 0.3497, 0.3619], ["F", "4a", 0.4248, 0.4954, 0.1531], ["F", "4a", 0.444, 0.3808, 0.9035], ["F", "4a", 0.4649, 0.1217, 0.7244], ["F", "4a", 0.4924, 0.0078, 0.4772]], "relaxed_in": "r²SCAN", "starting_structure": "a guess, made by putting other elements into another crystal's structure, and relaxing or resizing it with learned potentials"}, "ground_state": {"method": "r²SCAN", "program": "our DFT code", "energy_above_hull_meV_per_atom": 0, "magnetic_order": "none"}, "run_times": {"this_property": ["Our DFT code, r²SCAN single point with density of states (46 atoms, 48 k-points, 320-point k-mesh for the density of states): 7.2 min on 16 vCPUs (AMD EPYC)."]}}